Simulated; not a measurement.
{"formula": "NaGaBr3", "space_group": "P2_1/m", "property": "Bader charges", "method": {"name": "r²SCAN+rVV10, with Bader's analysis of the density", "program": "our DFT code", "known_error": "In our tests on over 100 crystals, our DFT code's and VASP's mean charges of an element differed by 0.01 e in the median, and by about 0.3 e at most, in perchlorates, where our DFT code's match a calculation with all the electrons."}, "notes": ["A Bader charge is not an oxidation state: in a salt it's usually smaller, and in an alloy it also counts how the atoms share the space.", "Our own script averages the atoms' charges, and gives any maximum of the density on a bond between two like atoms of a non-metal or metalloid to those atoms.", "The remaining notes are on the crystal's structure and ground state.", "The gap of a halide in r²SCAN+rVV10 is typically 25 to 35% too narrow, by our tests."], "values": {"mean_charges_e": {"Na": 0.87, "Ga": 0.99, "Br": -0.62}, "mean_basin_volumes_Å3": {"Na": 9.5, "Ga": 16.1, "Br": 40.4}}, "structure": {"cell": {"a": 6.67, "b": 10.898, "c": 8.281, "beta": 90.97}, "sites": [["Na", "2a", 0, 0, 0], ["Na", "2d", 0.5, 0, 0.5], ["Ga", "2e", 0.0321, 0.25, 0.5355], ["Ga", "2e", 0.148, 0.25, 0.2604], ["Br", "2e", 0.6778, 0.25, 0.5756], ["Br", "2e", 0.8716, 0.25, 0.0699], ["Br", "4f", 0.1582, 0.0758, 0.6849], ["Br", "4f", 0.3516, 0.0797, 0.1814]], "relaxed_in": "r²SCAN+rVV10", "starting_structure": "a guess, made by putting other elements into another crystal's structure, and relaxing or resizing it with learned potentials"}, "ground_state": {"method": "r²SCAN+rVV10", "program": "our DFT code", "energy_above_hull_meV_per_atom": 0, "magnetic_order": "none"}, "notes_on_the_results": {"notes": ["The basins leave out 2% of the cell, where the density is under 0.001 electrons per bohr³."]}, "run_times": {"this_property": ["Our DFT code, r²SCAN+rVV10 single point with Bader charges (20 atoms, 72 k-points): 41 s on 16 vCPUs (Intel Xeon)."]}}